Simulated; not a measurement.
{"formula": "Mn9Te8", "space_group": "P1", "property": "orbital make-up of the electronic states", "method": {"name": "r²SCAN+rVV10, with Löwdin's projections of the states", "program": "our DFT code", "known_error": "In our tests on 61 crystals, our DFT code and VASP agreed within 0.05 eV on a centre and 1 point on a share nine times in ten, but another choice of orbitals often changes a share by 10 to 60% of itself, and typically moves a centre by 0.1 eV, or by 0.3 for an early metal's d and 0.7 for a metal's p."}, "notes": ["Our DFT code projects the states on free atoms' orbitals, made orthogonal by Löwdin's method, and our own script averages over energy, so counts and shares are approximate.", "A shell's centre is the mean energy of the middle 80% of its filled states, over all its element's atoms, and its marks are the means around their 10% and 90% points. Its count includes its share of the bonds, so a formally empty shell has one too.", "Energies are from the valence-band top, and states are counted down to −12 eV, or −17 for Te 5s and Te 5p. A shell may have gaps between its marks, so its centre is a mean and needn't be a level. Weight in a distant band can pull a mark far out, and the centre too.", "The shares of the highest filled and the lowest empty state are means over any states that are degenerate with them. Those within 0.3 eV can differ, since a flatter band nearby can outweigh that state.", "The rest of the states lies in shells that aren't named, such as most elements' outer s, or in no orbital, as between the atoms. Most metals' empty p shells aren't projected on, so their neighbours' counts and shares take in part of that weight.", "These states are calculated without spin–orbit coupling, which would split Te 5p.", "The remaining notes are on the crystal's structure and ground state.", "r²SCAN+rVV10 can choose the wrong magnetic order, or give one to a crystal that really has none."], "caution": "The crystal's structure or ground state is in some doubt; see the notes after the results.", "structure": {"cell": {"a": 7.344, "b": 7.672, "c": 8.033, "alpha": 74.57, "beta": 73.95, "gamma": 87.57}, "sites": [["Mn", "1a", 0, 0, 0], ["Mn", "1a", -0.0071, 0.9965, 0.5018], ["Mn", "1a", 0.3988, 0.8366, 0.192], ["Mn", "1a", 0.6258, 0.2386, 0.0357], ["Mn", "1a", 0.6326, 0.2327, 0.5319], ["Mn", "1a", 0.6766, 0.9033, 0.8108], ["Mn", "1a", 0.6655, 0.9027, 0.4218], ["Mn", "1a", 0.7631, 0.6067, 0.1466], ["Mn", "1a", 0.7702, 0.6025, 0.6658], ["Te", "1a", 0.027, 0.7352, 0.8135], ["Te", "1a", 0.0206, 0.7267, 0.31], ["Te", "1a", 0.3772, 0.1127, 0.8798], ["Te", "1a", 0.3714, 0.1104, 0.3775], ["Te", "1a", 0.4776, 0.5775, 0.9802], ["Te", "1a", 0.4902, 0.575, 0.484], ["Te", "1a", 0.9114, 0.2618, 0.7091], ["Te", "1a", 0.9099, 0.2607, 0.2037]], "relaxed_in": "r²SCAN+rVV10", "starting_structure": "a guess, made by putting other elements into another crystal's structure, and relaxing or resizing it with learned potentials"}, "values": {"filled_shells": {"Mn 3d": {"electrons_per_atom": 5.5, "centre_eV": -3.68, "lower_mark_eV": -4.9, "upper_mark_eV": -1.7}, "Te 5s": {"electrons_per_atom": 1.9, "centre_eV": -11.89, "lower_mark_eV": -12.6, "upper_mark_eV": -8.5}, "Te 5p": {"electrons_per_atom": 4.8, "centre_eV": -3.45, "lower_mark_eV": -5.6, "upper_mark_eV": -1.2}}, "shares_within_0.3_eV_of_the_valence_band_top_percent": {"Mn 3d": 45, "Te 5p": 33, "Te 5s": 1, "the rest": 21}, "shares_within_0.3_eV_of_the_conduction_band_bottom_percent": {"Mn 3d": 59, "Te 5p": 19, "Te 5s": 1, "the rest": 22}, "shares_of_the_highest_filled_state_percent": {"Mn 3d": 49, "Te 5p": 25, "Te 5s": 1, "the rest": 25}, "shares_of_the_lowest_empty_state_percent": {"Mn 3d": 56, "Te 5p": 18, "Te 5s": 1, "the rest": 25}}, "ground_state": {"method": "r²SCAN+rVV10", "program": "our DFT code", "energy_above_hull_meV_per_atom": 120, "magnetic_order": "antiferromagnetic"}, "notes_on_the_results": {"notes": ["The remaining notes are on the crystal's structure and ground state.", "The crystal's relaxation moved far from the starting structure.", "The ground state's band edges weren't searched for again with spin–orbit coupling, so its gap with that may be too wide.", "Calculated moments can open a gap as narrow as this crystal's in one that is really a metal, as r²SCAN's do in TaSe₂, though a real gap may also be wider."]}, "run_times": {"this_property": ["Our DFT code, r²SCAN+rVV10 single point with density of states (34 atoms, 48 k-points, 256-point k-mesh for the density of states, spin-polarised): 34 min on 16 vCPUs (AMD EPYC)."]}}